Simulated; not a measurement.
{"material": "F-43m InSb(110) on P31c Si₃N₄(10-10)", "family": "junctions of semiconductors and insulators", "design": {"substrate": "Si3N4 P31c", "film": "InSb", "fit": 1}, "method": "One abrupt interface between two stoichiometric slabs in vacuum, at 0 K, with the film strained to the substrate. Indices are on the axes of each space group's standard setting. Each crystal was relaxed beforehand in r²SCAN+rVV10 in VASP. The learned potential PET-MAD ranked its faces and endings, and with D3 chose the arrangement, and but for magnetic metals and some other magnets set the film's thinning and inner displacements and each slab's far face, which DFT holds as they are. r²SCAN+rVV10 in our DFT code (PAW, 480 eV, dipole correction) relaxed up to 6 Å on each side of the interface, and the same atoms of each slab alone, for up to three pairs of endings. The values are those of the pair with the highest work of separation less the cost of its two cuts, which is the potential's less what the bare slabs gain in DFT. Band edges are those of the unstrained bulk crystals in HSE06, plus any spin–orbit shift from r²SCAN in VASP, lined up by the atoms' potentials in each slab's middle, and followed to the interface along any field there.", "check_against_measurements": {"summary": "The valence offsets were compared with published measurements on 103 pairs, whatever face was measured, and the conduction offsets on 40, many of them derived from measured gaps. They were 0.91 and 0.93 eV off (root mean square). Half of the valence offsets were within 0.38 eV, but 19 missed by over 1 eV, and the worst by 3.9 eV. Sorted afterwards, those with a face that is said to be made neutral by a partly filled plane, or with a warning of a field, did no better than predicting no change, and those with a gap of over 6 eV were about 1.2 eV off. The work and the dipole are unchecked. About a fifth of the library was added after this comparison: most of its magnets, ordered alloys and semimetals, every crystal of over 24 atoms, and those with Pr, Nd or a noble gas.", "properties": {"valence offset": {"bar": "missed, with a mean error in a change of 0.92 eV, against a bar of 0.35 and 1.76 for predicting no change", "least_change_taken_as_resolved": "0.95 eV"}, "conduction offset": {"bar": "missed, with a mean error in a change of 0.70 eV, against a bar of 0.35 and 1.42 for predicting no change", "least_change_taken_as_resolved": "0.95 eV"}}}, "known_limit": "Our DFT code often warns that a k-mesh, which is shifted off Γ, lacks the crystal's symmetry. For 107 bulk crystals with that warning, the HSE06 gaps were within 0.1 eV of VASP's. Its effect on the slabs is untested.", "warnings": ["Only those faces of Si₃N₄ that have small cells were tried, so it may have one of lower energy.", "Nothing tests how far the two crystals would react in time, or whether this interface could be grown. Other faces, endings or oxygen contents can give very different values."], "caution": "Some of these results are doubtful; see the notes after them.", "substrate": {"formula": "Si3N4", "space_group": "P31c", "lattice_lengths_A": [7.744, 7.744, 5.614], "face": "(10-10)", "cells_in_the_ending": 1, "outer_planes_before_relaxing": "Si, SiN at 0.7 Å, N₄ at 1.2 Å, Si at 1.7 Å (the cut goes through a plane of Si₂, and leaves it partly filled, with Si)", "on_the_relaxed_bare_face": "each element's outermost atom lies at a depth of 0.0 Å for Si and 0.1 Å for N", "hse06_gap_eV": 6.14, "r2scan_rvv10_gap_without_spin_orbit_coupling_eV": 5.31, "spin_orbit_coupling_included": false, "bare_ionisation_energy_eV": 6.66, "bare_electron_affinity_eV": 0.52}, "film": {"formula": "InSb", "space_group": "F-43m", "lattice_lengths_A": [6.528, 6.528, 6.528], "face": "(110)", "cells_in_the_ending": 1, "outer_planes_before_relaxing": "InSb, InSb at 2.3 Å", "on_the_relaxed_bare_face": "each element's outermost atom lies at a depth of 0.0 Å for Sb and 0.8 Å for In", "note": "The lattice lengths are the unstrained crystal's, and the bare levels the strained film's.", "hse06_gap_eV": 0.09, "r2scan_rvv10_gap_without_spin_orbit_coupling_eV": 0.09, "spin_orbit_coupling_included": true, "bare_ionisation_energy_eV": 4.53, "bare_electron_affinity_eV": 4.44}, "fit": "3 cells of InSb(110) on 2 of Si₃N₄(10-10), with [1-1-2] along [1-210], in 86.9 Å² and 228 atoms; the film is strained by −0.7% and −3.1% in the plane and +1.7% along its normal", "values": {"valence_offset_eV": 1.98, "conduction_offset_eV": -4.08, "work_of_separation_J_per_m2": 1.39, "shortest_distance_across_A": 2.08, "interface_dipole_eV": -0.16, "alignment": "straddling (type I), with the lower conduction edge in InSb and the higher valence edge in InSb"}, "standard_errors": {}, "definitions": {"valence_offset_eV": "The film's valence edge less the substrate's.", "conduction_offset_eV": "The film's conduction edge less the substrate's.", "work_of_separation_J_per_m2": "The energy to part the interface into two relaxed slabs, with the film still strained.", "shortest_distance_across_A": "The shortest distance between an atom of the substrate and one of the film.", "interface_dipole_eV": "How far joining raises the film's levels against the substrate's, from where a common vacuum level puts them."}, "search": ["the learned potential PET-MAD, with D3's dispersion, relaxed 64 placings of 2 pairs of endings, and has a work of separation of 1.43 J/m² for this one", "Si₃N₄ ends, before relaxing and in one cell of its face, in Si, SiN at 0.7 Å, N₄ at 1.2 Å, Si at 1.7 Å (the cut goes through a plane of Si₂, and leaves it partly filled, with Si)", "InSb ends, before relaxing and in one cell of its face, in InSb, InSb at 2.3 Å"], "other_endings": ["in the same DFT with Si₃N₄ ending in N₂, Si₂N at 0.5 Å, Si at 1.1 Å, Si at 1.7 Å (the cut goes through a plane of N₄, and leaves it partly filled, with N₂), which ranks 0.38 J/m² behind: valence offset +2.26 eV, conduction offset −3.80 eV, dipole −1.66 eV and work of separation 1.24 J/m², with a bare ionisation energy of 8.44 eV for Si₃N₄ and In–N nearest across (its joined cell's furthest atom, of Sb, moved 1.71 Å; less sure, for a rearranged joined cell and a rearranged bare slab)"], "bonding": "shortest distance across 2.08 Å (In–N, the film's atom first); contacts within 1.17 times their covalent radii and 0.7 Å of both atoms' shortest: In–N 4.6 per nm² at 2.08–2.37 Å, In–Si 1.2 per nm² at 2.58 Å, Sb–Si 2.3 per nm² at 2.62–2.64 Å", "structure": {"cell_A": [[0.0, 7.744, 0.0], [-11.227, 0.0, 0.0], [0.0, 0.0, 56.0]], "symbols": "Si Si N N N N N Si Si Si Si N N N N N N Si Si Si Si N N N N N Si Si Si Si N N N N N Si Si Si Si N N N N N N Si Si Si Si N N N N N Si Si Si Si N N N N N Si Si Si Si N N N N N N Si Si Si Si N N N N N Si Si Si Si N N N N N Si Si Si Si N N N N N N Si Si Si Si N N N N N Si Si Si Si N N N N N Si Si Si Si N N N N N N Si Si Si Si N N N N N Si Si Si Si N N N N N Si Si Si Si N N N N N N Si Si Si Si N N N N N Si Si In Sb In Sb In Sb In Sb In Sb In Sb In Sb In Sb In Sb In Sb In Sb In Sb In Sb In Sb In Sb In Sb In Sb In Sb In Sb In Sb In Sb In Sb In Sb In Sb In Sb In Sb In Sb In Sb In Sb In Sb", "substrate_atoms": 168, "positions_from_the_learned_potential_A": [[-0.04, 0.75, 6.81], [-2.97, 2.34, 7.43], [-4.02, 1.05, 6.95], [-1.34, 1.63, 7.28], [-3.43, 3.83, 7.09], [-5.53, 6.88, 7.3], [-2.66, 6.31, 7.66], [-3.93, 7.31, 7.91], [-1.16, 6.42, 8.42], [-1.21, 1.58, 9.1], [-2.96, 4.72, 8.4], [-1.27, 4.86, 9.1], [-2.72, 2.3, 9.25], [-4.03, 7.73, 9.58], [-1.15, 7.7, 9.6], [-5.45, 2.43, 9.59], [-4.15, 4.97, 9.72], [-0.03, 4.11, 10.03], [-4.01, 1.61, 10.11], [-4.0, 6.41, 10.67], [-1.17, 7.4, 11.27], [-5.39, 6.51, 11.69], [-2.6, 6.5, 11.66], [-0.32, 3.87, 11.76], [-4.08, 1.69, 11.83], [-1.28, 1.16, 12.14], [-0.0, 2.3, 12.41], [-0.0, 5.22, 12.79], [-2.81, 1.35, 12.96], [-2.81, 6.17, 13.34], [-4.08, 5.03, 13.61], [-1.28, 5.56, 13.92], [-3.12, 7.74, 14.0], [-5.4, 2.66, 14.1], [-2.59, 2.63, 14.12], [-3.97, 3.56, 14.53], [-1.17, 2.56, 15.11], [-1.17, 5.5, 15.65], [-2.81, 0.22, 15.68], [-1.28, 1.03, 15.93], [-2.59, 6.32, 16.21], [-3.97, 3.87, 16.23], [-1.16, 3.87, 16.23], [-5.4, 6.32, 16.25], [-4.08, 1.03, 16.54], [-0.0, 0.22, 16.78], [-3.97, 5.5, 16.81], [-3.97, 2.56, 17.35], [-1.17, 3.56, 17.93], [-5.4, 2.63, 18.34], [-2.59, 2.66, 18.36], [-0.32, 0.0, 18.47], [-4.08, 5.56, 18.54], [-1.28, 5.03, 18.85], [-0.0, 6.17, 19.12], [-0.0, 1.35, 19.5], [-2.81, 5.22, 19.67], [-2.81, 2.3, 20.05], [-4.08, 1.16, 20.32], [-1.27, 1.71, 20.6], [-3.14, 3.88, 20.71], [-5.39, 6.51, 20.79], [-2.58, 6.49, 20.82], [-3.97, 7.41, 21.21], [-1.15, 6.4, 21.81], [-1.15, 1.65, 22.33], [-2.81, 4.11, 22.41], [-1.28, 4.9, 22.7], [-2.6, 2.45, 22.86], [-3.97, 7.74, 22.89], [-1.18, 0.02, 22.86], [-5.51, 2.43, 23.25], [-4.01, 4.9, 23.38], [-11.22, 4.08, 23.6], [-3.96, 1.61, 23.43], [-3.94, 6.49, 24.09], [-1.14, 7.48, 24.55], [-5.51, 6.27, 24.8], [-2.69, 6.92, 25.2], [-0.26, 3.73, 25.26], [-4.13, 1.6, 25.15], [-1.26, 1.19, 25.43], [-11.18, 2.19, 25.89], [-2.86, 0.84, 26.03], [-5.66, 0.75, 6.81], [-8.59, 2.34, 7.43], [-9.63, 1.05, 6.95], [-6.95, 1.63, 7.28], [-9.04, 3.83, 7.09], [-11.15, 6.88, 7.3], [-8.28, 6.31, 7.66], [-9.55, 7.31, 7.91], [-6.77, 6.42, 8.42], [-6.82, 1.58, 9.1], [-8.57, 4.72, 8.4], [-6.88, 4.86, 9.1], [-8.33, 2.3, 9.25], [-9.64, 7.73, 9.58], [-6.77, 7.7, 9.6], [-11.06, 2.43, 9.59], [-9.76, 4.97, 9.72], [-5.64, 4.11, 10.03], [-9.63, 1.61, 10.11], [-9.61, 6.41, 10.67], [-6.79, 7.4, 11.27], [-11.0, 6.51, 11.69], [-8.21, 6.5, 11.66], [-5.93, 3.87, 11.76], [-9.7, 1.69, 11.83], [-6.89, 1.16, 12.14], [-5.61, 2.3, 12.41], [-5.61, 5.22, 12.79], [-8.42, 1.35, 12.96], [-8.42, 6.17, 13.34], [-9.7, 5.03, 13.61], [-6.89, 5.56, 13.92], [-8.74, 7.74, 14.0], [-11.01, 2.66, 14.1], [-8.2, 2.63, 14.12], [-9.59, 3.56, 14.53], [-6.78, 2.56, 15.11], [-6.78, 5.5, 15.65], [-8.42, 0.22, 15.68], [-6.89, 1.03, 15.93], [-8.2, 6.32, 16.21], [-9.58, 3.87, 16.23], [-6.78, 3.87, 16.23], [-11.01, 6.32, 16.25], [-9.7, 1.03, 16.54], [-5.61, 0.22, 16.78], [-9.59, 5.5, 16.81], [-9.59, 2.56, 17.35], [-6.78, 3.56, 17.93], [-11.01, 2.63, 18.34], [-8.2, 2.66, 18.36], [-5.93, 0.0, 18.47], [-9.7, 5.56, 18.54], [-6.89, 5.03, 18.85], [-5.61, 6.17, 19.12], [-5.61, 1.35, 19.5], [-8.42, 5.22, 19.67], [-8.42, 2.3, 20.05], [-9.7, 1.16, 20.32], [-6.86, 1.74, 20.64], [-8.72, 3.88, 20.72], [-11.0, 6.51, 20.8], [-8.2, 6.51, 20.79], [-9.59, 7.42, 21.24], [-6.79, 6.44, 21.78], [-6.8, 1.67, 22.37], [-8.42, 4.11, 22.43], [-6.92, 4.97, 22.72], [-8.23, 2.45, 22.93], [-9.64, 7.72, 22.92], [-6.8, 0.02, 22.84], [-11.01, 2.46, 22.95], [-9.69, 4.89, 23.31], [-5.68, 4.6, 23.91], [-9.62, 1.59, 23.49], [-9.68, 6.41, 24.13], [-6.8, 7.32, 24.49], [-11.12, 6.49, 25.03], [-8.31, 6.77, 25.09], [-6.09, 3.82, 25.39], [-9.68, 1.55, 25.26], [-6.85, 1.0, 25.47], [-5.74, 2.22, 25.09], [-8.46, 0.56, 26.0], [-6.18, 1.31, 48.36], [-3.52, 1.16, 49.19], [-6.48, 4.74, 46.63], [-7.41, 7.38, 46.52], [-6.45, 0.92, 44.22], [-3.64, 0.96, 44.22], [-6.45, 4.79, 41.87], [-7.39, 7.41, 41.87], [-6.45, 0.92, 39.52], [-3.64, 0.96, 39.52], [-6.45, 4.79, 37.18], [-7.39, 7.41, 37.18], [-6.45, 0.92, 34.83], [-3.64, 0.96, 34.83], [-6.45, 4.79, 32.48], [-7.39, 7.41, 32.48], [-6.78, 1.04, 30.09], [-3.96, 0.72, 30.49], [-5.98, 5.3, 26.96], [-8.08, 7.05, 28.25], [-9.92, 3.89, 48.36], [-7.26, 3.74, 49.19], [-10.23, 7.32, 46.63], [-11.15, 2.21, 46.52], [-10.19, 3.5, 44.22], [-7.39, 3.54, 44.22], [-10.19, 7.37, 41.87], [-11.13, 2.25, 41.87], [-10.19, 3.5, 39.52], [-7.39, 3.54, 39.52], [-10.19, 7.37, 37.18], [-11.13, 2.25, 37.18], [-10.19, 3.5, 34.83], [-7.39, 3.54, 34.83], [-10.19, 7.37, 32.48], [-11.13, 2.25, 32.48], [-9.98, 3.72, 30.24], [-7.17, 3.79, 29.94], [-1.08, 5.25, 26.41], [-11.09, 1.82, 28.48], [-2.43, 6.47, 48.36], [-11.0, 6.32, 49.19], [-2.74, 2.15, 46.63], [-3.67, 4.8, 46.52], [-2.71, 6.08, 44.22], [-11.13, 6.12, 44.22], [-2.71, 2.21, 41.87], [-3.64, 4.83, 41.87], [-2.71, 6.08, 39.52], [-11.13, 6.12, 39.52], [-2.71, 2.21, 37.18], [-3.64, 4.83, 37.18], [-2.71, 6.08, 34.83], [-11.13, 6.12, 34.83], [-2.71, 2.21, 32.48], [-3.64, 4.83, 32.48], [-2.47, 6.1, 30.27], [-10.88, 6.47, 29.79], [-2.67, 1.86, 28.4], [-3.29, 4.64, 28.01]], "relaxed_positions_A": [[-0.04, 0.75, 6.81], [-2.97, 2.34, 7.43], [-4.02, 1.05, 6.95], [-1.34, 1.63, 7.28], [-3.43, 3.83, 7.09], [-5.53, 6.88, 7.3], [-2.66, 6.31, 7.66], [-3.93, 7.31, 7.91], [-1.16, 6.42, 8.42], [-1.21, 1.58, 9.1], [-2.96, 4.72, 8.4], [-1.27, 4.86, 9.1], [-2.72, 2.3, 9.25], [-4.03, 7.73, 9.58], [-1.15, 7.7, 9.6], [-5.45, 2.43, 9.59], [-4.15, 4.97, 9.72], [-0.03, 4.11, 10.03], [-4.01, 1.61, 10.11], [-4.0, 6.41, 10.67], [-1.17, 7.4, 11.27], [-5.39, 6.51, 11.69], [-2.6, 6.5, 11.66], [-0.32, 3.87, 11.76], [-4.08, 1.69, 11.83], [-1.28, 1.16, 12.14], [-0.0, 2.3, 12.41], [-0.0, 5.22, 12.79], [-2.81, 1.35, 12.96], [-2.81, 6.17, 13.34], [-4.08, 5.03, 13.61], [-1.28, 5.56, 13.92], [-3.12, 7.74, 14.0], [-5.4, 2.66, 14.1], [-2.59, 2.63, 14.12], [-3.97, 3.56, 14.53], [-1.17, 2.56, 15.11], [-1.17, 5.5, 15.65], [-2.81, 0.22, 15.68], [-1.28, 1.03, 15.93], [-2.59, 6.32, 16.21], [-3.97, 3.87, 16.23], [-1.16, 3.87, 16.23], [-5.4, 6.32, 16.25], [-4.08, 1.03, 16.54], [-0.0, 0.22, 16.78], [-3.97, 5.5, 16.81], [-3.97, 2.56, 17.35], [-1.17, 3.56, 17.93], [-5.4, 2.63, 18.34], [-2.59, 2.66, 18.36], [-0.32, 0.0, 18.47], [-4.08, 5.56, 18.54], [-1.28, 5.03, 18.85], [-0.0, 6.17, 19.12], [-0.0, 1.35, 19.5], [-2.81, 5.22, 19.67], [-2.81, 2.3, 20.05], [-4.08, 1.16, 20.32], [-1.27, 1.71, 20.61], [-3.13, 3.88, 20.72], [-5.39, 6.51, 20.79], [-2.58, 6.48, 20.82], [-3.97, 7.41, 21.22], [-1.16, 6.4, 21.82], [-1.16, 1.65, 22.34], [-2.81, 4.11, 22.42], [-1.28, 4.9, 22.72], [-2.6, 2.45, 22.87], [-3.97, 7.73, 22.89], [-1.18, 0.01, 22.87], [-5.51, 2.43, 23.27], [-4.01, 4.9, 23.38], [-11.22, 4.07, 23.62], [-3.96, 1.61, 23.44], [-3.94, 6.49, 24.1], [-1.14, 7.49, 24.56], [-5.5, 6.26, 24.81], [-2.69, 6.91, 25.21], [-0.26, 3.73, 25.29], [-4.13, 1.58, 25.17], [-1.28, 1.18, 25.47], [-11.18, 2.18, 25.91], [-2.88, 0.81, 26.06], [-5.66, 0.75, 6.81], [-8.59, 2.34, 7.43], [-9.63, 1.05, 6.95], [-6.95, 1.63, 7.28], [-9.04, 3.83, 7.09], [-11.15, 6.88, 7.3], [-8.28, 6.31, 7.66], [-9.55, 7.31, 7.91], [-6.77, 6.42, 8.42], [-6.82, 1.58, 9.1], [-8.57, 4.72, 8.4], [-6.88, 4.86, 9.1], [-8.33, 2.3, 9.25], [-9.64, 7.73, 9.58], [-6.77, 7.7, 9.6], [-11.06, 2.43, 9.59], [-9.76, 4.97, 9.72], [-5.64, 4.11, 10.03], [-9.63, 1.61, 10.11], [-9.61, 6.41, 10.67], [-6.79, 7.4, 11.27], [-11.0, 6.51, 11.69], [-8.21, 6.5, 11.66], [-5.93, 3.87, 11.76], [-9.7, 1.69, 11.83], [-6.89, 1.16, 12.14], [-5.61, 2.3, 12.41], [-5.61, 5.22, 12.79], [-8.42, 1.35, 12.96], [-8.42, 6.17, 13.34], [-9.7, 5.03, 13.61], [-6.89, 5.56, 13.92], [-8.74, 7.74, 14.0], [-11.01, 2.66, 14.1], [-8.2, 2.63, 14.12], [-9.59, 3.56, 14.53], [-6.78, 2.56, 15.11], [-6.78, 5.5, 15.65], [-8.42, 0.22, 15.68], [-6.89, 1.03, 15.93], [-8.2, 6.32, 16.21], [-9.58, 3.87, 16.23], [-6.78, 3.87, 16.23], [-11.01, 6.32, 16.25], [-9.7, 1.03, 16.54], [-5.61, 0.22, 16.78], [-9.59, 5.5, 16.81], [-9.59, 2.56, 17.35], [-6.78, 3.56, 17.93], [-11.01, 2.63, 18.34], [-8.2, 2.66, 18.36], [-5.93, 0.0, 18.47], [-9.7, 5.56, 18.54], [-6.89, 5.03, 18.85], [-5.61, 6.17, 19.12], [-5.61, 1.35, 19.5], [-8.42, 5.22, 19.67], [-8.42, 2.3, 20.05], [-9.7, 1.16, 20.32], [-6.86, 1.74, 20.64], [-8.71, 3.88, 20.73], [-11.01, 6.51, 20.8], [-8.2, 6.51, 20.79], [-9.6, 7.42, 21.24], [-6.8, 6.43, 21.78], [-6.81, 1.67, 22.38], [-8.42, 4.1, 22.44], [-6.92, 4.97, 22.73], [-8.24, 2.45, 22.94], [-9.64, 7.71, 22.93], [-6.79, 0.02, 22.85], [-11.01, 2.46, 22.97], [-9.69, 4.88, 23.32], [-5.68, 4.58, 23.92], [-9.62, 1.59, 23.51], [-9.68, 6.41, 24.14], [-6.8, 7.32, 24.5], [-11.12, 6.49, 25.04], [-8.32, 6.77, 25.11], [-6.08, 3.82, 25.42], [-9.69, 1.52, 25.28], [-6.85, 1.0, 25.49], [-5.74, 2.22, 25.11], [-8.46, 0.55, 26.03], [-6.25, 1.51, 48.45], [-3.59, 1.36, 49.27], [-6.55, 4.94, 46.72], [-7.48, 7.58, 46.61], [-6.52, 1.12, 44.3], [-3.71, 1.16, 44.3], [-6.52, 4.99, 41.95], [-7.46, 7.62, 41.95], [-6.52, 1.12, 39.61], [-3.71, 1.16, 39.61], [-6.52, 4.99, 37.26], [-7.46, 7.62, 37.26], [-6.52, 1.12, 34.91], [-3.71, 1.16, 34.91], [-6.52, 4.99, 32.57], [-7.46, 7.62, 32.57], [-6.82, 1.14, 30.13], [-4.02, 0.87, 30.59], [-5.92, 5.34, 26.95], [-7.98, 7.03, 28.28], [-9.99, 4.09, 48.45], [-7.33, 3.94, 49.27], [-10.3, 7.52, 46.72], [-11.22, 2.42, 46.61], [-10.26, 3.7, 44.3], [-7.46, 3.74, 44.3], [-10.26, 7.57, 41.95], [-11.2, 2.45, 41.95], [-10.26, 3.7, 39.61], [-7.46, 3.74, 39.61], [-10.26, 7.57, 37.26], [-11.2, 2.45, 37.26], [-10.26, 3.7, 34.91], [-7.46, 3.74, 34.91], [-10.26, 7.57, 32.57], [-11.2, 2.45, 32.57], [-9.99, 3.79, 30.3], [-7.19, 3.95, 29.96], [-1.11, 5.27, 26.39], [-11.14, 1.81, 28.52], [-2.5, 6.67, 48.45], [-11.07, 6.52, 49.27], [-2.81, 2.36, 46.72], [-3.74, 5.0, 46.61], [-2.78, 6.28, 44.3], [-11.2, 6.33, 44.3], [-2.78, 2.41, 41.95], [-3.71, 5.04, 41.95], [-2.78, 6.28, 39.61], [-11.2, 6.33, 39.61], [-2.78, 2.41, 37.26], [-3.71, 5.04, 37.26], [-2.78, 6.28, 34.91], [-11.2, 6.33, 34.91], [-2.78, 2.41, 32.57], [-3.71, 5.04, 32.57], [-2.54, 6.24, 30.33], [-10.97, 6.61, 29.91], [-2.75, 1.87, 28.41], [-3.27, 4.69, 28.07]], "largest_force_eV_per_A": 0.077}, "notes_on_the_results": {"warnings": ["Alone, the slab of Si₃N₄ has states deep in its gap, as a face that isn't fully reconstructed does. Its bare levels, the dipole and the work may therefore be far from a real surface's, and so may the line-up where the crystals hardly bond.", "r²SCAN inverts InSb's bands, at least with spin–orbit coupling, so its shifts are those of its p and s levels at Γ, which were told apart once beforehand. Its edges are less sure for that.", "The joined cell has next to no gap in r²SCAN, so the offsets depend on how the states there are filled.", "The joined cell has rearranged, moving an atom of In in InSb by 3.4 Å, and another search could end elsewhere.", "The crystals have begun to react or mix, and the values include that. These atoms have lost at least half of their shortest bonds to their own crystal, and are bonded to the other: 1 In of InSb (from Sb to N)."]}, "run_times": ["structure search with the learned potential PET-MAD and D3 (228 atoms): 818 s on 16 vCPUs (AMD EPYC).", "r²SCAN+rVV10 potentials and edges of a bulk crystal in our DFT code, 2 runs (2 to 28 atoms): 5 to 8 s each on 16 vCPUs (AMD EPYC).", "HSE06 band edges of a bulk crystal in our DFT code, 2 runs (2 to 28 atoms): 6 to 12 s each on 16 vCPUs (AMD EPYC).", "r²SCAN+rVV10 relaxation of a slab in our DFT code, 5 runs (60 to 228 atoms): 47 to 484 s each on 16 vCPUs (AMD EPYC).", "r²SCAN+rVV10 single point of a slab in our DFT code, 5 runs (60 to 228 atoms): 94 to 354 s each on 16 vCPUs (AMD EPYC, Intel Xeon)."]}